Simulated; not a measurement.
{"formula": "RaLa2F8", "space_group": "C2/m", "property": "orbital make-up of the electronic states", "method": {"name": "r²SCAN, with Löwdin's projections of the states", "program": "our DFT code", "known_error": "In our tests on 61 crystals, our DFT code and VASP agreed within 0.05 eV on a centre and 1 point on a share nine times in ten, but another choice of orbitals often changes a share by 10 to 60% of itself, and typically moves a centre by 0.1 eV, or by 0.3 for an early metal's d and 0.7 for a metal's p."}, "notes": ["Our DFT code projects the states on free atoms' orbitals, made orthogonal by Löwdin's method, and our own script averages over energy, so counts and shares are approximate.", "A shell's centre is the mean energy of the middle 80% of its filled states, over all its element's atoms, and its marks are the means around their 10% and 90% points. Its count includes its share of the bonds, so a formally empty shell has one too.", "What a shell has below the lowest energy that is counted, as in the 2s bands of N, O and F, is left out, so its count can be short.", "Energies are from the valence-band top, and states are counted down to −12 eV. A shell may have gaps between its marks, so its centre is a mean and needn't be a level. Weight in a distant band can pull a mark far out, and the centre too.", "The shares of the highest filled and the lowest empty state are means over any states that are degenerate with them. Those within 0.3 eV can differ, since a flatter band nearby can outweigh that state.", "The rest of the states lies in shells that aren't named, such as most elements' outer s, or in no orbital, as between the atoms. Most metals' empty p shells aren't projected on, so their neighbours' counts and shares take in part of that weight.", "The empty d shell of Ra is projected on for the shares, and not for the counts.", "The d shells of Ra and La are wide enough to take in part of the neighbours' states, so their weight in the filled states can be too high.", "The f shell of La is empty in the free atom, so its count is mixed in from other states, and its weight in the filled states depends much on the projection.", "r²SCAN puts the empty f levels of La too low, so their share of the lowest empty states can be too high.", "The values leave out spin–orbit coupling.", "The remaining notes are on the crystal's structure and ground state.", "Nearly all the compounds of Ra from which the hull is built are copies of like elements' compounds, so a missing competing phase is likelier than usual.", "The gap of a halide in r²SCAN is typically 25 to 35% too narrow, by our tests."], "structure": {"cell": {"a": 7.394, "b": 11.145, "c": 4.479, "beta": 100.75}, "sites": [["Ra", "2a", 0, 0, 0], ["La", "4h", 0, 0.3238, 0.5], ["F", "4g", 0, 0.2504, 0], ["F", "4i", 0.3831, 0, 0.2129], ["F", "8j", 0.1856, 0.1379, 0.5626]], "relaxed_in": "r²SCAN", "starting_structure": "a guess, made by putting other elements into another crystal's structure, with its cell estimated from like compounds, by learned potentials and a fit to DFT's volumes"}, "values": {"filled_shells": {"La 5d": {"electrons_per_atom": 0.9, "centre_eV": -1.87, "lower_mark_eV": -2.4, "upper_mark_eV": -1.0}, "La 4f": {"electrons_per_atom": 0.2, "centre_eV": -1.09, "lower_mark_eV": -1.9, "upper_mark_eV": -0.4}, "F 2p": {"electrons_per_atom": 5.6, "centre_eV": -1.1, "lower_mark_eV": -2.1, "upper_mark_eV": -0.3}}, "shares_within_0.3_eV_of_the_valence_band_top_percent": {"F 2p": 96, "La 4f": 1, "the rest": 3}, "shares_within_0.3_eV_of_the_conduction_band_bottom_percent": {"La 4f": 97, "La 5d": 1, "F 2p": 1}, "shares_of_the_highest_filled_state_percent": {"F 2p": 95, "La 4f": 1, "the rest": 4}, "shares_of_the_lowest_empty_state_percent": {"La 4f": 98, "La 5d": 1}}, "ground_state": {"method": "r²SCAN", "program": "our DFT code", "energy_above_hull_meV_per_atom": 13, "magnetic_order": "none"}, "run_times": {"this_property": ["Our DFT code, r²SCAN single point with density of states, 2 runs (11 atoms, 96 k-points, 1,053-point k-mesh for the density of states): 25 to 28 s each on 16 vCPUs (Intel Xeon).", "Of these, the runs added for the analysis of the shells (methods run: r²SCAN) used 6.7 vCPU-minutes.", "Of these, the runs added for the analysis of the band edges (methods run: r²SCAN) used 7.5 vCPU-minutes.", "A calculation may also rest on runs that weren't added for it."]}}